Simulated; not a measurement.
{"film": "amorphous In–Zn oxide (In:Zn = 1:2)", "defect": "one F in place of an O", "series": "F atoms in place of O in amorphous In–Zn oxide (In:Zn = 1:2), from site to site", "method": "Plane-wave PAW DFT in our DFT code, at the one k-point (¼, ¼, ¼) and at the film's own fixed lattice. r²SCAN found the structures, with the middle of a smooth cutoff at 330 eV in the searches and then at 540 eV. HSE06, DD-PBE0 and HISS are single points at those structures, at 510 eV. DD-PBE0 has 1/ε∞ = 0.249 of exact exchange, by the film's calculated ε∞, and HISS is a double range-separated hybrid. An even number of electrons was relaxed without spin, and then tested for a lower magnetic state in r²SCAN, but not in the hybrids. \"HSE06, relaxed\" is no single point, but has each structure converged again in HSE06. At each charge DFT relaxed starting structures about the site. Where a first round of those gave a form of the wanted sort, with an even number of electrons, a learned potential proposed more. The lowest form of that sort was taken, which needn't be the lowest in the cell. Where hops were searched, it then settled, step by step, into any lower minimum that it reaches with its charge kept, either over less than 0.2 eV or, if that minimum is no hop away, by a way no higher than its lowest hop. The film wasn't annealed about it. At +1 it's the ion F⁻ at the chosen O's site, or within 2.5 Å of it. At −1, r²SCAN searched for a form that traps two further electrons on metals, of which one lies within 4.2 Å of that site or of the ion. Where there is none, or the level (+1/−1) lies over the conduction edge, it's a shallow donor as far as this search shows, and any such trap is at most metastable. Its starts had the ion at or beside its site, so that form and level are for an ion that has had no time to diffuse away. Parting into a neutral vacancy and a distant ion is often lower, and is estimated apart, where both were calculated. That adds the vacancy's formation energy to that of the added ion that is its cell's lowest in r²SCAN, with no interaction or barrier. Charge 0 wasn't searched, since all three traps of one electron that we tested gave it to the band in a larger cell. A hop moves the defect by over 1.5 Å, or changes which anions are bonded to each other. It keeps its charge all the way, and in r²SCAN has a barrier back of at least 0.15 eV. Ways on which the charge leaves for a band weren't aimed at, and don't count. A move of under 2.5 Å counts only if the ion both loses a metal and gains one. Changing places with an O was hardly searched. A hop may only cross the void that it's in, and leaving that can take several times as much, so the lowest doesn't show how mobile it is. Its hops were aimed at places between the film's atoms. Most leave its own site vacant, though an O may move in. Those by way of a second vacancy, which may be far lower, weren't searched. A hop's barrier is r²SCAN's highest saddle over the start, with no zero-point energy or correction for images. Where it has several, those within 0.1 eV of that one were tested too, and some lower ones, as where its prefactor is large. Its rate adds the waiting time over any of them that lengthens the wait by a quarter or more in some method. An untested one may still be the slowest. A rate is along that one way, and counts no time in any minimum but the start. A hop's end may fall further. A single hop may be undone, so these aren't the activation energies of diffusion. Climbing-image nudged elastic bands (NEBs) ran towards the likeliest neighbouring minima. A saddle was sought at each hump, and any that converged was relaxed down both sides, until saddles, or NEBs with no hump, joined the two ends, or a few rounds had run. The lowest hops found are given, with each sort of end in turn. Rates are from harmonic transition-state theory with quantum modes and no thermal expansion, times Skodje and Truhlar's tunnelling factor for a parabolic barrier. A prefactor is one saddle's rate divided by exp(−barrier/kT), so it includes the zero-point energy, which the barrier leaves out. Every method's rate has r²SCAN's prefactor, in which any other mode within 15 cm⁻¹ of zero counts as 15. The modes are the whole cell's, at the lower cutoff. Structures and charges are r²SCAN's. A way that was still unjoined after a few rounds of NEBs was dropped, unless those put it under every joined hop, in which case more were run. In, Ga and Zn count as bonded to O, F or N within 2.65, 2.35 and 2.5 Å, and to Cl within 0.35 more. Two anions are bonded within 2.1 Å, or 2.3 with Cl. A metal's count of O leaves out an added O₂. Its bond to O is broken or made if it passes that length by 0.15 Å on both sides.", "film's_making": "The film is modelled by 7 cubic, periodic and stoichiometric cells of 156 atoms, with no surface and no hydrogen of their own. A learned potential cooled each from a melt, at 10 K/ps from 1,900 to 700 K, at no pressure. 1 more of this film's cells was dropped for beginning to crystallise. r²SCAN relaxed the cells to zero pressure, though a cube keeps a shear stress of about 1 GPa, and aged them: it put a vacancy (neutral, and +2) or a proton at each O, or a hydride beside each metal atom, relaxed, undid that and relaxed again, and kept any form that was over 0.04 eV lower with no O–O or metal–metal bond. A wider search can still find lower ones. A sputtered or ALD film isn't made so, and its structure may differ.", "known_errors": "At 14 sites of seven such defects in two compositions, r²SCAN's search was repeated with about twice the starts and paths. Two, of F and Cl in an O's place, found lower starts and hadn't ended. Of the others' 14 lowest barriers, eight stayed within 0.05 eV, and six fell, by 3 to 23%, so a lower hop is often missed. Converged again in cells four times as large, in r²SCAN at the lower cutoff, 13 barriers moved by 0.06 eV (root mean square; 4% of their mean), and one of them by about 20%. Another, which moves 26 atoms, didn't converge there. At the same structures, 94 r²SCAN barriers, none of them O₂'s, differed in VASP by 0.05 eV (root mean square; 4% of their mean), and the oxide ion's by 9%. Against the RPA at the same structures, 131 barriers of F, Cl, N₂ and the oxide ion differed by 8% in r²SCAN, 4% in HSE06, 5% in DD-PBE0 and 14% in HISS (root mean squares, over their mean of 1.3 eV). These defects' prefactors weren't tested, and nor was the harmonic approximation.", "lab_check": "We know of no measured barrier or rate that is surely this defect's, so these values are unchecked.", "cell": {"atoms": "In24 Zn48 O84", "side_Å": 12.46, "film's_density_g/cm³": 6.17}, "site": "cell 1, site 154 (In2Zn2), an O that was chosen at random, apart from its cell's others", "charges": [{"charge": "+1", "start": {"it_is": "a fluoride ion", "its_anions": [{"atom": "F", "its_metals_(and_how_many_O_each_has)": "Zn at 2.11 Å (3 O), In at 2.15 Å (4 O), In at 2.21 Å (5 O)", "Bader_charge_e": -0.8}]}, "search": "18 relaxations at neighbouring places, 14 NEBs and 18 saddles, some of which may be the same", "hops": [{"hop": "F moves to another place", "its_move_Å": 3.02, "its_metals": {"kept": "Zn", "lost": "In2", "gained": "Zn2"}, "from_its_site_at_the_start_and_the_end_Å": [0.1, 3.1], "an_O_ends_within_1_Å_of_where_it_was": false, "saddles_on_the_way": 1, "film's_change": {"furthest_move": "F by 3.02 Å", "move_over_0.5_Å": "1 F, 6 O, 4 Zn and 1 In", "bonds_broken": "2 In–O and 6 Zn–O", "bonds_made": "2 In–O and 5 Zn–O"}, "saddle": {"its_unstable_mode_moves_most": "F", "its_anions": [{"atom": "F", "its_metals_(and_how_many_O_each_has)": "Zn at 1.95 Å (3 O), In at 2.16 Å (5 O)", "Bader_charge_e": -0.8}], "atoms_within_3.5_Å_of_the_moving_F_xyz": "F 0.00 0.00 0.00; Zn 0.38 -1.88 -0.37; In -0.46 1.38 1.59; O -0.73 2.33 -0.51; O 1.70 0.61 2.07; O -0.75 -2.52 1.01; Zn 0.43 1.92 -2.07; O 0.19 -1.81 -2.30; In -2.44 1.09 -1.23; O -1.01 0.76 -2.76; Zn 2.22 -1.28 1.92; O 2.36 -2.16 0.09; In 2.30 2.19 0.77; O -1.14 0.07 3.17; O -3.35 0.43 0.51; Zn 3.36 -0.70 -0.60", "imaginary_wavenumber_cm⁻¹": 69}, "end": {"it_is": "a fluoride ion", "its_anions": [{"atom": "F", "its_metals_(and_how_many_O_each_has)": "Zn at 2.07 Å (3 O), Zn at 2.11 Å (3 O), Zn at 2.11 Å (4 O)", "Bader_charge_e": -0.81}]}, "end_over_the_start_eV": {"r²SCAN": 1.85, "HSE06": 1.84, "DD-PBE0": 1.84, "HISS": 1.89}, "barrier_eV": {"r²SCAN": 2.24, "HSE06": 2.21, "DD-PBE0": 2.22, "HISS": 2.27, "HSE06, relaxed": 2.22}, "barrier's_range_across_methods": {"eV": 0.05, "percent_of_their_mean": 2}, "zero-point_change_eV": 0.02, "rates": {"100 °C": {"prefactor_THz": 1.0, "log10_of_the_rate_per_second": {"r²SCAN": -18.2, "HSE06": -17.9, "DD-PBE0": -17.9, "HISS": -18.6, "HSE06, relaxed": -18.0}, "range_in_decades": 0.7}, "250 °C": {"prefactor_THz": 1.2, "log10_of_the_rate_per_second": {"r²SCAN": -9.5, "HSE06": -9.2, "DD-PBE0": -9.3, "HISS": -9.7, "HSE06, relaxed": -9.3}, "range_in_decades": 0.5}, "400 °C": {"prefactor_THz": 1.3, "log10_of_the_rate_per_second": {"r²SCAN": -4.7, "HSE06": -4.5, "DD-PBE0": -4.5, "HISS": -4.9, "HSE06, relaxed": -4.5}, "range_in_decades": 0.4}}, "notes": ["At the end, relaxing in HSE06 led to another structure, with a move of 1.4 Å, so that has no value.", "Much of the cell rearranges on the way, so its barrier and prefactor may depend strongly on the cell's size."]}], "barriers_of_the_other_hops_that_were_found,_in_r²SCAN_at_the_lower_cutoff_eV": [2.28, 2.33, 2.37, 3.42, 3.5]}], "note_on_the_runs": "A run of rough relaxations has up to four, with the time of all and the steps of the longest.", "run_times": ["rough r²SCAN relaxations of a search, in our DFT code, 5 runs (156 atoms): 321 to 1,055 s each on 4 vCPUs (AMD EPYC, AMD EPYC 9755, Intel Xeon).", "rough r²SCAN bands, with their saddles and descents, in our DFT code, 14 runs (156 atoms): 207 to 5,030 s each on 4 vCPUs (AMD EPYC, AMD EPYC 9755, Intel Xeon).", "r²SCAN saddle search and single point, in our DFT code (156 atoms): 255 s on 8 vCPUs (AMD EPYC 9755).", "single points in HSE06, DD-PBE0, HISS, with the search for lower states, in our DFT code, 2 runs (156 atoms): 37 to 60 s each on one H100.", "HSE06 saddle search and single point, in our DFT code (156 atoms): 25 s on one H100.", "r²SCAN relaxation and single point, in our DFT code (156 atoms): 262 s on 8 vCPUs (AMD EPYC 9755).", "HSE06 relaxation and single point, in our DFT code (156 atoms): 30 s on one H100.", "the whole cell's rough r²SCAN force constants, by finite differences, in our DFT code, 2 runs (156 atoms): 156 s each on one H100."]}